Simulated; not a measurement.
{"material": "Pmn2₁ TaIrTe₄(001) on P4mm BaTiO₃(100)", "family": "metals on semiconductors and insulators", "design": {"substrate": "BaTiO3", "film": "TaIrTe4", "fit": 1}, "method": "One abrupt interface between two stoichiometric slabs in vacuum, at 0 K, with the film strained to the substrate. Indices are on the axes of each space group's standard setting. Each crystal was relaxed beforehand in r²SCAN+rVV10 in VASP. The learned potential PET-MAD ranked its faces and endings, and with D3 chose the arrangement, and but for magnetic metals and some other magnets set the film's thinning and inner displacements and each slab's far face, which DFT holds as they are. r²SCAN+rVV10 in our DFT code (PAW, 480 eV, dipole correction) relaxed up to 6 Å on each side of the interface, and the same atoms of each slab alone, for up to three pairs of endings. The values are those of the pair with the highest work of separation less the cost of its two cuts, which is the potential's less what the bare slabs gain in DFT. Band edges are those of the unstrained bulk crystals in HSE06, plus any spin–orbit shift from r²SCAN in VASP, lined up by the atoms' potentials in each slab's middle, and followed to the interface along any field there.", "check_against_measurements": {"summary": "The barriers were compared with published measurements on 249 pairs, whatever face was measured and with a pair's two barriers related by its measured gap, and were 0.45 eV off for electrons and 0.53 for holes (root mean square), with the largest misses on wide gaps. Their differences between two substrates under one metal beat predicting none, though for electrons only narrowly without the gaps of over 5 eV, but those between two metals on one substrate didn't: they were 0.44 eV off against 0.38, though 70% of those measured at 0.2 eV or more had the right sign. The works were compared with those of 62 pairs, mostly from liquid drops on ceramics or glass and then raised by 28% (the median by which the solid metals' calculated surface energies exceed their liquids' measured surface tensions), and were 0.76 J/m² too high on average, most of all on nitrides, SiC and diamond, and their differences were worse than predicting none (1.04 against 0.54 J/m²). The dipole is unchecked. Where two metals' barriers were calculated to differ by 0.65 eV or more, the measured difference was typically a third of that, so a ranking of metals is the calculation's, and may not hold in real contacts. The 25 electron barriers that were calculated at 0.6 eV or less, with 1.5 eV or more for holes, were 0.5 eV too low on average. About a fifth of the library was added after this comparison: most of its magnets, ordered alloys and semimetals, every crystal of over 24 atoms, and those with Pr, Nd or a noble gas. Eleven electron barriers with those metals, seven of them Cr's, were then 0.77 eV off, or 0.43 without Cr on BN, which was 2.2 eV too low. Three more were stopped unfinished.", "properties": {"electron barrier": {"bar": "missed, with an error in a change of substrate of 0.63 eV, against a bar of 0.40 and 1.31 for predicting no change", "least_change_taken_as_resolved": "0.65 eV"}, "hole barrier": {"bar": "missed, with an error in a change of substrate of 0.80 eV, against a bar of 0.40 and 1.71 for predicting no change", "least_change_taken_as_resolved": "0.8 eV"}}, "failed": {"a barrier's change between two metals on one substrate": "an error of 0.44 eV, against a bar of 0.40 and 0.38 for predicting no change", "work of separation": "an error in a change of 1.04 J/m², against a bar of 0.45 and 0.54 for predicting no change"}}, "known_limit": "Against measurements of liquid metals on crystals with a gap, this method's works of separation did worse than predicting no change. They are those of ideal, clean faces, and can be many times the measured ones, above all on diamond, SiC and nitrides.", "warnings": ["Nothing tests how far the two crystals would react in time, or whether this interface could be grown. Other faces, endings or oxygen contents can give very different values."], "caution": "Some of these results are doubtful; see the notes after them.", "substrate": {"formula": "BaTiO3", "space_group": "P4mm", "lattice_lengths_A": [3.976, 3.976, 4.038], "face": "(100)", "cells_in_the_ending": 1, "outer_planes_before_relaxing": "TiO₂, BaO at 2.0 Å", "on_the_relaxed_bare_face": "each element's outermost atom lies at a depth of 0.0 Å for O, 0.1 Å for Ti and 1.9 Å for Ba", "hse06_gap_eV": 3.28, "r2scan_rvv10_gap_without_spin_orbit_coupling_eV": 2.21, "spin_orbit_coupling_included": true, "bare_ionisation_energy_eV": 7.45, "bare_electron_affinity_eV": 4.16}, "film": {"formula": "TaIrTe4", "space_group": "Pmn2_1", "lattice_lengths_A": [3.817, 12.539, 13.399], "face": "(001)", "cells_in_the_ending": 1, "outer_planes_before_relaxing": "Te₂, Te₂ at 0.6 Å, Ta₂Ir₂ at 2.0 Å", "on_the_relaxed_bare_face": "each element's outermost atom lies at a depth of 0.0 Å for Te, 1.9 Å for Ta and 2.0 Å for Ir", "note": "The lattice lengths are the unstrained crystal's, and the bare levels the strained film's.", "bare_work_function_eV": 4.54}, "fit": "1 cell of TaIrTe₄(001) on 3 of BaTiO₃(100), with [100] along [010], in 48.2 Å² and 99 atoms; the film is strained by +4.2% and −3.4% in the plane and −0.7% along its normal", "values": {"electron_barrier_eV": 0.77, "hole_barrier_eV": 2.51, "work_of_separation_J_per_m2": 0.45, "shortest_distance_across_A": 3.01, "interface_dipole_eV": -0.4}, "standard_errors": {"work_of_separation_J_per_m2": 0.01, "electron_barrier_eV": 0.89, "hole_barrier_eV": 0.89, "interface_dipole_eV": 0.93, "shortest_distance_across_A": 0.16}, "definitions": {"electron_barrier_eV": "The substrate's conduction edge less the Fermi level.", "hole_barrier_eV": "The Fermi level less the substrate's valence edge.", "work_of_separation_J_per_m2": "The energy to part the interface into two relaxed slabs, with the film still strained.", "shortest_distance_across_A": "The shortest distance between an atom of the substrate and one of the film.", "interface_dipole_eV": "How far joining raises the film's levels against the substrate's, from where a common vacuum level puts them.", "standard_errors": "Rough allowances for tied endings, a field in a slab, charge in r²SCAN's bands or a semimetal's gap on the k-mesh. They aren't statistical, and leave out the method's own error."}, "search": ["the learned potential PET-MAD, with D3's dispersion, relaxed 32 placings of 2 pairs of endings, and has a work of separation of 0.53 J/m² for this one", "BaTiO₃ ends, before relaxing and in one cell of its face, in TiO₂, BaO at 2.0 Å", "TaIrTe₄ ends, before relaxing and in one cell of its face, in Te₂, Te₂ at 0.6 Å, Ta₂Ir₂ at 2.0 Å"], "other_endings": ["in the same DFT with BaTiO₃ ending in BaO, TiO₂ at 2.0 Å, which ranks 0.01 J/m² behind: electron barrier 2.54 eV, hole barrier 0.74 eV, dipole +1.45 eV and work of separation 0.43 J/m², with a bare ionisation energy of 3.83 eV for BaTiO₃ and Te–O nearest across (its joined cell's furthest atom, of Te, moved 0.21 Å; less sure, for charge in r²SCAN's own bands)", "another pair of endings ties with the first, in this ranking or in the potential's alone, so its values could have come first"], "bonding": "shortest distance across 3.01 Å (Te–Ti, the film's atom first); contacts within 1.17 times their covalent radii and 0.7 Å of both atoms' shortest: Te–Ti 4.2 per nm² at 3.01–3.19 Å", "structure": {"cell_A": [[3.976, 0.0, 0.0], [0.0, 12.114, 0.0], [0.0, 0.0, 44.8]], "symbols": "Ba O Ti O O Ba O Ti O O Ba O Ti O O Ba O Ti O O Ba O Ti O O Ba O Ti O O Ba O Ti O O Ba O Ti O O Ba O Ti O O Ba O Ti O O Ba O Ti O O Ba O Ti O O Ba O Ti O O Ba O Ti O O Ba O Ti O O Te Te Te Te Ta Ir Ir Ta Te Te Te Te Te Te Te Te Ta Ir Ir Ta Te Te Te Te", "substrate_atoms": 75, "positions_from_the_learned_potential_A": [[0.01, 0.02, 6.93], [1.98, 1.97, 6.88], [2.0, 2.07, 8.77], [1.99, 3.97, 8.78], [3.97, 1.98, 8.79], [0.0, 0.01, 10.83], [1.99, 1.97, 10.82], [1.99, 2.09, 12.79], [1.99, 3.95, 12.79], [0.0, 1.97, 12.79], [0.0, 0.01, 14.78], [1.99, 1.97, 14.78], [1.99, 2.09, 16.77], [1.99, 3.95, 16.77], [0.0, 1.97, 16.77], [0.0, 0.01, 18.76], [1.99, 1.97, 18.76], [1.92, 2.11, 20.72], [2.01, 3.95, 20.74], [0.05, 1.97, 20.73], [3.95, 0.0, 22.76], [2.01, 1.96, 22.7], [1.9, 2.07, 24.58], [2.02, 3.86, 24.7], [0.07, 1.92, 24.66], [0.01, 4.06, 6.93], [1.98, 6.01, 6.88], [2.0, 6.11, 8.77], [1.99, 8.01, 8.78], [3.97, 6.02, 8.79], [0.0, 4.05, 10.83], [1.99, 6.01, 10.82], [1.99, 6.13, 12.79], [1.99, 7.99, 12.79], [0.0, 6.01, 12.79], [0.0, 4.05, 14.78], [1.99, 6.01, 14.78], [1.99, 6.13, 16.77], [1.99, 7.99, 16.77], [0.0, 6.01, 16.77], [0.0, 4.05, 18.76], [1.99, 6.01, 18.76], [1.92, 6.13, 20.73], [2.01, 7.97, 20.74], [0.05, 6.0, 20.75], [3.95, 4.06, 22.82], [2.02, 6.02, 22.76], [1.91, 6.16, 24.66], [2.04, 7.95, 24.77], [0.1, 5.98, 24.77], [0.01, 8.1, 6.93], [1.98, 10.04, 6.88], [2.0, 10.15, 8.77], [1.99, 12.04, 8.78], [3.97, 10.06, 8.79], [0.0, 8.09, 10.83], [1.99, 10.05, 10.82], [1.99, 10.16, 12.79], [1.99, 12.03, 12.79], [0.0, 10.05, 12.79], [0.0, 8.09, 14.78], [1.99, 10.05, 14.78], [1.99, 10.16, 16.77], [1.99, 12.03, 16.77], [0.0, 10.05, 16.77], [0.0, 8.09, 18.76], [1.99, 10.05, 18.76], [1.92, 10.17, 20.72], [2.0, 12.0, 20.74], [0.05, 10.03, 20.75], [3.96, 8.09, 22.81], [2.02, 10.03, 22.73], [1.9, 10.19, 24.63], [2.03, 12.0, 24.67], [0.1, 10.03, 24.74], [2.19, 8.14, 37.92], [2.19, 2.25, 37.89], [0.2, 11.21, 37.46], [0.2, 5.21, 37.32], [0.19, 8.68, 36.06], [0.21, 2.83, 36.08], [2.19, 6.35, 35.91], [2.19, 0.49, 35.92], [2.19, 3.99, 34.72], [2.18, 10.08, 34.54], [0.2, 6.91, 34.1], [0.2, 1.04, 34.07], [0.22, 3.82, 31.35], [0.19, 9.74, 31.36], [2.19, 0.76, 30.85], [2.18, 6.79, 30.76], [2.21, 3.28, 29.48], [2.18, 9.16, 29.55], [0.19, 5.65, 29.37], [0.21, 11.48, 29.36], [0.19, 8.02, 28.14], [0.22, 1.89, 27.98], [2.18, 5.12, 27.59], [2.2, 10.89, 27.54]], "relaxed_positions_A": [[0.01, 0.02, 6.93], [1.98, 1.97, 6.88], [2.0, 2.07, 8.77], [1.99, 3.97, 8.78], [3.97, 1.98, 8.79], [0.0, 0.01, 10.83], [1.99, 1.97, 10.82], [1.99, 2.09, 12.79], [1.99, 3.95, 12.79], [0.0, 1.97, 12.79], [0.0, 0.01, 14.78], [1.99, 1.97, 14.78], [1.99, 2.09, 16.77], [1.99, 3.95, 16.77], [0.0, 1.97, 16.77], [0.0, 0.01, 18.76], [1.99, 1.97, 18.76], [1.92, 2.11, 20.72], [2.0, 3.96, 20.74], [0.04, 1.98, 20.73], [3.95, 0.0, 22.77], [2.01, 1.97, 22.7], [1.89, 2.07, 24.58], [2.02, 3.86, 24.71], [0.07, 1.92, 24.64], [0.01, 4.06, 6.93], [1.98, 6.01, 6.88], [2.0, 6.11, 8.77], [1.99, 8.01, 8.78], [3.97, 6.02, 8.79], [0.0, 4.05, 10.83], [1.99, 6.01, 10.82], [1.99, 6.13, 12.79], [1.99, 7.99, 12.79], [0.0, 6.01, 12.79], [0.0, 4.05, 14.78], [1.99, 6.01, 14.78], [1.99, 6.13, 16.77], [1.99, 7.99, 16.77], [0.0, 6.01, 16.77], [0.0, 4.05, 18.76], [1.99, 6.01, 18.76], [1.92, 6.13, 20.73], [2.01, 7.97, 20.74], [0.04, 6.01, 20.75], [3.95, 4.06, 22.83], [2.01, 6.02, 22.76], [1.91, 6.16, 24.65], [2.03, 7.96, 24.75], [0.09, 5.99, 24.78], [0.01, 8.1, 6.93], [1.98, 10.04, 6.88], [2.0, 10.15, 8.77], [1.99, 12.04, 8.78], [3.97, 10.06, 8.79], [0.0, 8.09, 10.83], [1.99, 10.05, 10.82], [1.99, 10.16, 12.79], [1.99, 12.03, 12.79], [0.0, 10.05, 12.79], [0.0, 8.09, 14.78], [1.99, 10.05, 14.78], [1.99, 10.16, 16.77], [1.99, 12.03, 16.77], [0.0, 10.05, 16.77], [0.0, 8.09, 18.76], [1.99, 10.05, 18.76], [1.92, 10.17, 20.72], [2.0, 12.01, 20.73], [0.04, 10.04, 20.74], [3.96, 8.08, 22.81], [2.02, 10.03, 22.72], [1.89, 10.18, 24.61], [2.02, 12.0, 24.69], [0.09, 10.03, 24.71], [2.21, 8.2, 38.08], [2.21, 2.3, 38.05], [0.22, 11.27, 37.62], [0.22, 5.26, 37.48], [0.21, 8.74, 36.23], [0.23, 2.89, 36.25], [2.21, 6.41, 36.08], [2.21, 0.55, 36.08], [2.21, 4.04, 34.88], [2.21, 10.13, 34.7], [0.22, 6.96, 34.26], [0.22, 1.1, 34.23], [0.23, 3.84, 31.44], [0.22, 9.7, 31.35], [2.22, 0.73, 30.89], [2.2, 6.79, 30.81], [2.22, 3.28, 29.57], [2.2, 9.14, 29.55], [0.22, 5.63, 29.43], [0.23, 11.45, 29.37], [0.21, 7.98, 28.16], [0.24, 1.89, 28.03], [2.2, 5.08, 27.64], [2.21, 10.86, 27.52]], "largest_force_eV_per_A": 0.069}, "notes_on_the_results": {"warnings": ["TaIrTe₄ has few states at its Fermi level, which its faces, strain or doping can therefore move, and it's calculated without spin–orbit coupling. On this k-mesh its slab shows a gap of 0.20 eV, within which that level is unsure, and the standard errors allow half of it."]}, "run_times": ["structure search with the learned potential PET-MAD and D3 (99 atoms): 260 s on 16 vCPUs (AMD EPYC).", "r²SCAN+rVV10 potentials and edges of a bulk crystal in our DFT code (5 atoms): 7 s on 16 vCPUs (Intel Xeon).", "HSE06 band edges of a bulk crystal in our DFT code (5 atoms): 14 s on 16 vCPUs (Intel Xeon).", "r²SCAN+rVV10 relaxation of a slab in our DFT code, 5 runs (24 to 99 atoms): 43 to 547 s each on 16 vCPUs (AMD EPYC, Intel Xeon).", "r²SCAN+rVV10 single point of a slab in our DFT code, 4 runs (75 to 99 atoms): 108 to 636 s each on 60 vCPUs (AMD EPYC, Intel Xeon).", "r²SCAN+rVV10 single point of a slab in our DFT code (24 atoms): 140 s on 16 vCPUs (Intel Xeon)."]}